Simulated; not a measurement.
{"series": "added N, on bare CoSi₂(111), ending in a Si–Co–Si trilayer", "what_changes": "the coverage", "about": "These values are gathered from the members' own records, and the series may have further members that aren't given here. A pair of members is compared in the methods that have both. The methods disagree on it if two put it in opposite orders, each by more than any stated margin, and it's otherwise too close to tell if one is within that margin. Signs are counted likewise. A percentage is null where the mean size is within the margin. Agreement between methods doesn't show that they're right.", "quantities": [{"quantity": "the mean energy of 1/2 N₂(g) → N(surface), in eV", "methods_and_checks": ["r²SCAN+rVV10, on the lowest structures that a search on learned potentials and DFT's relaxations found. A mean or a change counts from the starting surface. RPBE and rev-vdW-DF2 are single points on the r²SCAN+rVV10 structures and lattice, and of those only rev-vdW-DF2 has dispersion. The cell keeps the untreated lattice, so a modified layer can be strained. Energies have no zero-point, thermal or spin–orbit terms, and none is a barrier. These values haven't been checked against measurements."], "members": [{"member": "0.9 per nm², or 1/9 for each (1×1) cell of the unreconstructed face", "note": "Back bonds broken in the cell: 3. Added atoms that lie beneath a neighbour: 0. Its own record lists a doubt.", "r²SCAN+rVV10": 0.01, "RPBE": 0.38, "rev-vdW-DF2": -0.03}, {"member": "3.6 per nm², or 4/9 for each (1×1) cell of the unreconstructed face", "note": "Back bonds broken in the cell: 30. Added atoms that lie beneath a neighbour: 1. Atoms other than H, N, O, S and halogens that lie over 1.2 Å from the starting places that they best match: 8 Co (up to 2.8 Å) and 5 Si (up to 3.8 Å; 2 lifted by over 1.5 Å, and at most 1.7). With so many moved, another matching of the atoms could give far fewer broken and new bonds. New bonds among the surface's own atoms: 26 Co–Si, 5 Co–Co and 10 Si–Si. Its own record lists a doubt.", "r²SCAN+rVV10": -0.5, "RPBE": 0.15, "rev-vdW-DF2": -0.3}, {"member": "8.2 per nm², or 1 for each (1×1) cell of the unreconstructed face", "note": "Back bonds broken in the cell: 33. Added atoms that lie beneath a neighbour: 0. Atoms other than H, N, O, S and halogens that lie over 1.2 Å from the starting places that they best match: 8 Co (up to 2.7 Å) and 7 Si (up to 3.2 Å; 1 lifted by over 1.5 Å, and at most 2.7). With so many moved, another matching of the atoms could give far fewer broken and new bonds. New bonds among the surface's own atoms: 26 Co–Si, 6 Co–Co and 5 Si–Si. Its own record lists a doubt.", "r²SCAN+rVV10": -1.14, "RPBE": -0.49, "rev-vdW-DF2": -0.96}, {"member": "12.8 per nm², or 14/9 for each (1×1) cell of the unreconstructed face", "note": "Back bonds broken in the cell: 43. Added atoms that lie beneath a neighbour: 0. Atoms other than H, N, O, S and halogens that lie over 1.2 Å from the starting places that they best match: 9 Co (up to 2.8 Å) and 10 Si (up to 2.6 Å; 2 lifted by over 1.5 Å, and at most 2.0). With so many moved, another matching of the atoms could give far fewer broken and new bonds. New bonds among the surface's own atoms: 27 Co–Si, 8 Co–Co and 1 Si–Si.", "r²SCAN+rVV10": -1.44, "RPBE": -0.78, "rev-vdW-DF2": -1.26}, {"member": "16.4 per nm², or 2 for each (1×1) cell of the unreconstructed face", "note": "Back bonds broken in the cell: 53. Added atoms that lie beneath a neighbour: 2. Atoms other than H, N, O, S and halogens that lie over 1.2 Å from the starting places that they best match: 9 Co (up to 2.9 Å) and 10 Si (up to 3.0 Å; 7 lifted by over 1.5 Å, and at most 2.1). With so many moved, another matching of the atoms could give far fewer broken and new bonds. New bonds among the surface's own atoms: 32 Co–Si and 7 Co–Co. Its own record lists a doubt.", "r²SCAN+rVV10": -1.39, "RPBE": -0.75, "rev-vdW-DF2": -1.24}], "agreement": {"margin": 0.03, "all methods": {"on_each_member's_sign": {"agree": 3, "disagree": 1, "too_close_to_tell": 1}, "on_each_pair's_order": {"agree": 9, "disagree": 0, "too_close_to_tell": 1}}, "RPBE against r²SCAN+rVV10": {"on_each_member's_sign": {"agree": 3, "disagree": 1, "too_close_to_tell": 1}, "on_each_pair's_order": {"agree": 9, "disagree": 0, "too_close_to_tell": 1}, "mean_difference": 0.594, "mean_absolute_difference_as_percent_of_the_mean_size": 66.3, "mean_absolute_difference_in_changes_between_members_as_percent_of_their_mean_size": 15.6}, "rev-vdW-DF2 against r²SCAN+rVV10": {"on_each_member's_sign": {"agree": 4, "disagree": 0, "too_close_to_tell": 1}, "on_each_pair's_order": {"agree": 9, "disagree": 0, "too_close_to_tell": 1}, "mean_difference": 0.134, "mean_absolute_difference_as_percent_of_the_mean_size": 16.7, "mean_absolute_difference_in_changes_between_members_as_percent_of_their_mean_size": 13.5}}}, {"quantity": "the change of the work function, in eV", "methods_and_checks": ["r²SCAN+rVV10, on the lowest structures that a search on learned potentials and DFT's relaxations found. A mean or a change counts from the starting surface. RPBE and rev-vdW-DF2 are single points on the r²SCAN+rVV10 structures and lattice, and of those only rev-vdW-DF2 has dispersion. The cell keeps the untreated lattice, so a modified layer can be strained. Energies have no zero-point, thermal or spin–orbit terms, and none is a barrier. These values haven't been checked against measurements. A rebuilt layer's shift of levels depends on the structure that its search ended in, which all the methods share. In 76 such layers a second search moved it by a mean 22% (0.24 eV) in r²SCAN+rVV10, and by up to 2 eV, with a change of sign. It moved 78 plain overlayers' shifts by a mean 4%, and seven of those by 0.05 to 0.5 eV."], "members": [{"member": "0.9 per nm², or 1/9 for each (1×1) cell of the unreconstructed face", "note": "Its own record lists a doubt.", "r²SCAN+rVV10": -0.29, "RPBE": -0.27, "rev-vdW-DF2": -0.27}, {"member": "3.6 per nm², or 4/9 for each (1×1) cell of the unreconstructed face", "note": "Its own record lists a doubt.", "r²SCAN+rVV10": -0.69, "RPBE": -0.61, "rev-vdW-DF2": -0.61}, {"member": "8.2 per nm², or 1 for each (1×1) cell of the unreconstructed face", "note": "Its own record lists a doubt.", "r²SCAN+rVV10": -0.66, "RPBE": -0.59, "rev-vdW-DF2": -0.56}, {"member": "12.8 per nm², or 14/9 for each (1×1) cell of the unreconstructed face", "r²SCAN+rVV10": -0.51, "RPBE": -0.46, "rev-vdW-DF2": -0.34}, {"member": "16.4 per nm², or 2 for each (1×1) cell of the unreconstructed face", "note": "Its own record lists a doubt.", "r²SCAN+rVV10": -0.69, "RPBE": -0.63, "rev-vdW-DF2": -0.5}], "agreement": {"margin": 0.03, "all methods": {"on_each_member's_sign": {"agree": 5, "disagree": 0}, "on_each_pair's_order": {"agree": 7, "disagree": 1, "too_close_to_tell": 2}}, "RPBE against r²SCAN+rVV10": {"on_each_member's_sign": {"agree": 5, "disagree": 0}, "on_each_pair's_order": {"agree": 7, "disagree": 0, "too_close_to_tell": 3}, "mean_difference": 0.056, "mean_absolute_difference_as_percent_of_the_mean_size": 9.9, "mean_absolute_difference_in_changes_between_members_as_percent_of_their_mean_size": 14.3}, "rev-vdW-DF2 against r²SCAN+rVV10": {"on_each_member's_sign": {"agree": 5, "disagree": 0}, "on_each_pair's_order": {"agree": 7, "disagree": 0, "too_close_to_tell": 3}, "mean_difference": 0.112, "mean_absolute_difference_as_percent_of_the_mean_size": 19.7, "mean_absolute_difference_in_changes_between_members_as_percent_of_their_mean_size": 43.9}}}, {"quantity": "the energy to take off Co(g), in eV", "methods_and_checks": ["r²SCAN+rVV10. Each value is one local removal from the lowest structure that a search found, with ligands from within 5 Å. What stays behind was only relaxed, so a value is an upper bound, and can jump by several eV between members with the atom that was within reach and how well its hole heals. All the methods share those structures, so their agreement doesn't make such a jump a trend in etching. None has been checked against a measurement. RPBE and rev-vdW-DF2 are single points on the r²SCAN+rVV10 structures and lattice, and of those only rev-vdW-DF2 has dispersion. The cell keeps the untreated lattice, so a modified layer can be strained. Energies have no zero-point, thermal or spin–orbit terms, and none is a barrier."], "members": [{"member": "0.9 per nm², or 1/9 for each (1×1) cell of the unreconstructed face", "note": "Bonds cut: 4 Co–Si and 1 Co–N. Its own record lists a doubt.", "r²SCAN+rVV10": 5.32, "RPBE": 5.0, "rev-vdW-DF2": 5.83}, {"member": "16.4 per nm², or 2 for each (1×1) cell of the unreconstructed face", "note": "Bonds cut: 2 Co–Co, 6 Co–Si and 1 Co–N. Its own record lists a doubt.", "r²SCAN+rVV10": 4.69, "RPBE": 4.37, "rev-vdW-DF2": 5.3}], "agreement": {"margin": 0.03, "all methods": {"on_each_member's_sign": {"agree": 2, "disagree": 0}, "on_each_pair's_order": {"agree": 1, "disagree": 0}}, "RPBE against r²SCAN+rVV10": {"on_each_member's_sign": {"agree": 2, "disagree": 0}, "on_each_pair's_order": {"agree": 1, "disagree": 0}, "mean_difference": -0.32, "mean_absolute_difference_as_percent_of_the_mean_size": 6.4, "mean_absolute_difference_in_changes_between_members_as_percent_of_their_mean_size": 0.0}, "rev-vdW-DF2 against r²SCAN+rVV10": {"on_each_member's_sign": {"agree": 2, "disagree": 0}, "on_each_pair's_order": {"agree": 1, "disagree": 0}, "mean_difference": 0.56, "mean_absolute_difference_as_percent_of_the_mean_size": 11.2, "mean_absolute_difference_in_changes_between_members_as_percent_of_their_mean_size": 15.9}}}]}